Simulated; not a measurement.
{"formula": "Ta4SiSe8", "space_group": "F-43m", "property": "plasma frequency and Fermi velocity", "method": {"name": "r²SCAN", "program": "The DFT code and BoltzTraP2 26.3.1", "known_error": "In our tests on 28 metals, its plasma frequencies missed the measured ones by 13% in the median and were mostly too high, most of all in the magnets Fe and FeSn, at 1.7 and 2.6 times the measured."}, "notes": ["BoltzTraP2 interpolated the bands from 195 irreducible k-points. The sums over the Fermi surface are at 300 K, without spin–orbit coupling. The plasma frequency is Drude's, unscreened. All electrons are taken to have one mean free path λ, which isn't calculated. Correlations that make electrons heavier are left out."], "structure": {"cell": {"a": 10.399}, "sites": [["Ta", "16e", 0.3988, 0.3988, 0.3988], ["Si", "4a", 0, 0, 0], ["Se", "16e", 0.1327, 0.1327, 0.1327], ["Se", "16e", 0.6362, 0.6362, 0.6362]], "relaxed_in": "r²SCAN", "starting_structure": "a guess, made by putting other elements into a structure that a learned potential had relaxed, and scaling its cell"}, "values": {"plasma_frequency_eV": 1.47, "rms_fermi_velocity_1e5_m_per_s": 1.77, "resistivity_times_mean_free_path_1e-16_ohm_m2": 43.4}, "ground_state": {"method": "r²SCAN", "program": "dft", "energy_above_hull_meV_per_atom": 130, "magnetic_order": "none"}, "notes_on_the_results": {"notes": ["On their own k-mesh, these sums have 0.57 states per eV and atom at the Fermi level."]}, "run_times": {"this_property": ["r²SCAN single point with band energies, 2 runs (13 atoms, 6×6×6 k-mesh): 22 s (bands at 20 k-points) and 24 s (bands at 35 k-points) on 4 vCPUs (AMD EPYC).", "r²SCAN single point with band energies, 5 runs (13 atoms, 6×6×6 k-mesh): from 14 s (bands at 73 k-points) to 42 s (bands at 320 k-points) on 16 vCPUs (AMD EPYC), summing to 2.7 min.", "BoltzTraP2, band interpolation and Boltzmann transport, 4 runs (13 atoms, 4 bands): from 3 s (20 irreducible k-points) to 5 s (35 irreducible k-points) on 4 vCPUs (Intel Xeon), summing to 14 s.", "Together these used 47 vCPU-minutes."]}}